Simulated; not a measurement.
{"material": "P6₃/mmc Ti₂AlC(0001) on Cc Cu₂GeSe₃(010)", "family": "metals on semiconductors and insulators", "design": {"substrate": "Cu2GeSe3", "film": "Ti2AlC", "fit": 1}, "method": "One abrupt interface between two stoichiometric slabs in vacuum, at 0 K, with the film strained to the substrate. Indices are on the axes of each space group's standard setting. Each crystal was relaxed beforehand in r²SCAN+rVV10 in VASP. The learned potential PET-MAD ranked its faces and endings, and with D3 chose the arrangement, and but for magnetic metals and some other magnets set the film's thinning and inner displacements and each slab's far face, which DFT holds as they are. r²SCAN+rVV10 in our DFT code (PAW, 480 eV, dipole correction) relaxed up to 6 Å on each side of the interface, and the same atoms of each slab alone, for up to three pairs of endings. The values are those of the pair with the highest work of separation less the cost of its two cuts, which is the potential's less what the bare slabs gain in DFT. Band edges are those of the unstrained bulk crystals in HSE06, plus any spin–orbit shift from r²SCAN in VASP, lined up by the atoms' potentials in each slab's middle, and followed to the interface along any field there.", "check_against_measurements": {"summary": "The barriers were compared with published measurements on 249 pairs, whatever face was measured and with a pair's two barriers related by its measured gap, and were 0.45 eV off for electrons and 0.53 for holes (root mean square), with the largest misses on wide gaps. Their differences between two substrates under one metal beat predicting none, though for electrons only narrowly without the gaps of over 5 eV, but those between two metals on one substrate didn't: they were 0.44 eV off against 0.38, though 70% of those measured at 0.2 eV or more had the right sign. The works were compared with those of 62 pairs, mostly from liquid drops on ceramics or glass and then raised by 28% (the median by which the solid metals' calculated surface energies exceed their liquids' measured surface tensions), and were 0.76 J/m² too high on average, most of all on nitrides, SiC and diamond, and their differences were worse than predicting none (1.04 against 0.54 J/m²). The dipole is unchecked. Where two metals' barriers were calculated to differ by 0.65 eV or more, the measured difference was typically a third of that, so a ranking of metals is the calculation's, and may not hold in real contacts. The 25 electron barriers that were calculated at 0.6 eV or less, with 1.5 eV or more for holes, were 0.5 eV too low on average. About a fifth of the library was added after this comparison: most of its magnets, ordered alloys and semimetals, every crystal of over 24 atoms, and those with Pr, Nd or a noble gas. Eleven electron barriers with those metals, seven of them Cr's, were then 0.77 eV off, or 0.43 without Cr on BN, which was 2.2 eV too low. Three more were stopped unfinished.", "properties": {"electron barrier": {"bar": "missed, with an error in a change of substrate of 0.63 eV, against a bar of 0.40 and 1.31 for predicting no change", "least_change_taken_as_resolved": "0.65 eV"}, "hole barrier": {"bar": "missed, with an error in a change of substrate of 0.80 eV, against a bar of 0.40 and 1.71 for predicting no change", "least_change_taken_as_resolved": "0.8 eV"}}, "failed": {"a barrier's change between two metals on one substrate": "an error of 0.44 eV, against a bar of 0.40 and 0.38 for predicting no change", "work of separation": "an error in a change of 1.04 J/m², against a bar of 0.45 and 0.54 for predicting no change"}}, "known_limit": "Against measurements of liquid metals on crystals with a gap, this method's works of separation did worse than predicting no change. They are those of ideal, clean faces, and can be many times the measured ones, above all on diamond, SiC and nitrides. Our DFT code often warns that a k-mesh, which is shifted off Γ, lacks the crystal's symmetry. For 107 bulk crystals with that warning, the HSE06 gaps were within 0.1 eV of VASP's. Its effect on the slabs is untested.", "warnings": ["Nothing tests how far the two crystals would react in time, or whether this interface could be grown. Other faces, endings or oxygen contents can give very different values."], "caution": "Some of these results are doubtful; see the notes after them.", "substrate": {"formula": "Cu2GeSe3", "space_group": "Cc", "lattice_lengths_A": [6.754, 11.783, 6.797], "face": "(010)", "cells_in_the_ending": 1, "outer_planes_before_relaxing": "CuGeSe₂, Cu₂Se₂ at 1.9 Å", "on_the_relaxed_bare_face": "each element's outermost atom lies at a depth of 0.0 Å for Se, 0.8 Å for Ge and 0.8 Å for Cu", "hse06_gap_eV": 0.48, "r2scan_rvv10_gap_without_spin_orbit_coupling_eV": 0.08, "spin_orbit_coupling_included": true, "bare_ionisation_energy_eV": 5.32, "bare_electron_affinity_eV": 4.84}, "film": {"formula": "Ti2AlC", "space_group": "P6_3/mmc", "lattice_lengths_A": [3.052, 3.052, 13.682], "face": "(0001)", "cells_in_the_ending": 1, "outer_planes_before_relaxing": "Ti, C at 1.1 Å, Ti at 2.3 Å", "on_the_relaxed_bare_face": "each element's outermost atom lies at a depth of 0.0 Å for Ti, 1.1 Å for C and 4.6 Å for Al", "note": "The lattice lengths are the unstrained crystal's, and the bare levels the strained film's.", "bare_work_function_eV": 4.8}, "fit": "11 cells of Ti₂AlC(0001) on 2 of Cu₂GeSe₃(010), with [14-50] along [101], in 86.7 Å² and 184 atoms; the film is strained by +1.6% and −3.8% in the plane and +0.7% along its normal", "values": {"electron_barrier_eV": -0.17, "hole_barrier_eV": 0.65, "work_of_separation_J_per_m2": 3.45, "shortest_distance_across_A": 2.46, "interface_dipole_eV": 0.13}, "standard_errors": {"electron_barrier_eV": 0.2, "hole_barrier_eV": 0.2, "interface_dipole_eV": 0.2}, "definitions": {"electron_barrier_eV": "The substrate's conduction edge less the Fermi level.", "hole_barrier_eV": "The Fermi level less the substrate's valence edge.", "work_of_separation_J_per_m2": "The energy to part the interface into two relaxed slabs, with the film still strained.", "shortest_distance_across_A": "The shortest distance between an atom of the substrate and one of the film.", "interface_dipole_eV": "How far joining raises the film's levels against the substrate's, from where a common vacuum level puts them.", "standard_errors": "Rough allowances for tied endings, a field in a slab, charge in r²SCAN's bands or a semimetal's gap on the k-mesh. They aren't statistical, and leave out the method's own error."}, "search": ["the learned potential PET-MAD, with D3's dispersion, relaxed 32 placings of 2 pairs of endings, and has a work of separation of 3.68 J/m² for this one", "Cu₂GeSe₃ ends, before relaxing and in one cell of its face, in CuGeSe₂, Cu₂Se₂ at 1.9 Å", "Ti₂AlC ends, before relaxing and in one cell of its face, in Ti, C at 1.1 Å, Ti at 2.3 Å"], "other_endings": [], "bonding": "shortest distance across 2.46 Å (Ti–Se, the film's atom first); contacts within 1.17 times their covalent radii and 0.7 Å of both atoms' shortest: Ti–Se 13.8 per nm² at 2.46–2.81 Å, Ti–Cu 6.9 per nm² at 2.54–2.91 Å, Ti–Ge 5.8 per nm² at 2.55–2.68 Å", "structure": {"cell_A": [[-4.526, 6.421, 0.0], [-8.983, -6.421, 0.0], [0.0, 0.0, 50.4]], "symbols": "Se Se Cu Ge Cu Se Se Cu Ge Cu Se Se Se Se Cu Ge Cu Se Se Cu Ge Cu Se Se Se Se Cu Ge Cu Se Se Cu Ge Cu Se Se Se Se Cu Ge Cu Se Se Cu Ge Cu Se Se Se Se Cu Ge Cu Se Se Cu Ge Cu Se Se Se Se Cu Ge Cu Se Se Cu Ge Cu Se Se Se Se Cu Ge Cu Se Se Cu Ge Cu Se Se Se Se Cu Ge Cu Se Se Cu Ge Cu Se Se Al Ti C Ti Al Ti C Ti Al Ti C Ti Al Ti C Ti Al Ti C Ti Al Ti C Ti Al Ti C Ti Al Ti C Ti Al Ti C Ti Al Ti C Ti Al Ti C Ti Al Ti C Ti Al Ti C Ti Al Ti C Ti Al Ti C Ti Al Ti C Ti Al Ti C Ti Al Ti C Ti Al Ti C Ti Al Ti C Ti Al Ti C Ti Al Ti C Ti", "substrate_atoms": 96, "positions_from_the_learned_potential_A": [[-4.69, 3.98, 7.6], [-2.41, 0.84, 7.5], [-0.51, -0.23, 8.39], [-2.7, 3.0, 8.27], [-3.35, 0.12, 9.6], [-10.21, -2.31, 9.7], [-5.67, 0.87, 9.74], [-7.95, -3.13, 9.67], [-9.09, -6.27, 11.64], [-2.28, 3.2, 11.67], [-4.57, 4.08, 11.67], [-2.38, 0.82, 11.68], [-10.27, -2.38, 13.67], [-5.66, 0.86, 13.67], [-3.39, 0.0, 13.68], [-8.0, -3.07, 13.7], [-0.09, 0.03, 15.59], [-4.59, 4.08, 15.61], [-2.32, 0.86, 15.63], [-2.35, 3.24, 15.65], [-3.51, 0.14, 17.54], [-7.88, -3.21, 17.56], [-10.15, -2.35, 17.57], [-5.77, 0.83, 17.57], [-4.66, 4.04, 19.56], [-2.28, 0.86, 19.56], [-0.01, 0.0, 19.57], [-2.39, 3.35, 19.59], [-3.46, 0.03, 21.48], [-10.19, -2.35, 21.5], [-5.7, 0.86, 21.52], [-7.96, -3.18, 21.54], [-0.13, 0.14, 23.43], [-2.28, 3.21, 23.45], [-4.55, 4.07, 23.46], [-2.4, 0.83, 23.46], [-10.27, -2.45, 25.53], [-5.71, 0.85, 25.5], [-3.45, 0.09, 25.45], [-8.0, -3.09, 25.46], [-4.63, 6.33, 27.31], [-4.46, 3.96, 27.28], [-2.31, 0.72, 27.45], [-10.96, -3.32, 27.7], [-2.97, 1.63, 29.52], [-7.27, -3.42, 29.35], [-9.54, -2.28, 29.52], [-6.1, 0.64, 29.54], [-6.92, -2.44, 7.6], [-9.17, 0.84, 7.5], [-7.26, -0.23, 8.39], [-4.93, -3.42, 8.27], [-10.11, 0.12, 9.6], [-3.46, -2.31, 9.7], [-7.9, -5.55, 9.74], [-5.72, 3.29, 9.67], [-6.86, 0.15, 11.64], [-4.51, -3.22, 11.67], [-6.8, -2.35, 11.67], [-9.14, 0.82, 11.68], [-3.51, -2.38, 13.67], [-7.89, -5.56, 13.67], [-10.15, 0.0, 13.68], [-5.77, 3.35, 13.7], [-6.84, 0.03, 15.59], [-6.81, -2.35, 15.61], [-9.08, 0.86, 15.63], [-4.58, -3.18, 15.65], [-10.26, 0.14, 17.54], [-5.65, 3.21, 17.56], [-3.4, -2.35, 17.57], [-8.0, -5.6, 17.57], [-6.89, -2.38, 19.56], [-9.04, 0.86, 19.56], [-6.77, 0.0, 19.57], [-4.62, -3.07, 19.59], [-10.22, 0.03, 21.48], [-3.44, -2.35, 21.5], [-7.93, -5.56, 21.52], [-5.73, 3.24, 21.54], [-6.88, 0.14, 23.43], [-4.51, -3.21, 23.45], [-6.78, -2.35, 23.46], [-9.15, 0.83, 23.46], [-3.45, -2.29, 25.39], [-7.9, -5.59, 25.47], [-10.22, -0.1, 25.37], [-5.76, 3.32, 25.44], [-6.98, 0.04, 27.38], [-6.74, -2.33, 27.28], [-9.16, 0.92, 27.22], [-4.47, -3.14, 27.29], [-10.14, 1.15, 29.34], [-5.01, 3.18, 29.42], [-4.03, -2.43, 29.56], [-12.47, -0.2, 29.5], [-6.44, 2.06, 42.9], [-4.7, 1.89, 40.65], [-5.39, 3.45, 39.48], [-6.49, 2.09, 38.33], [-4.73, 1.91, 36.07], [-6.49, 2.09, 33.82], [-5.37, 3.43, 32.7], [-4.71, 1.85, 31.53], [-9.31, 0.9, 42.9], [-7.56, 0.72, 40.65], [-8.25, 2.28, 39.48], [-9.35, 0.93, 38.33], [-7.59, 0.74, 36.07], [-9.37, 0.94, 33.79], [-8.25, 2.29, 32.64], [-7.58, 0.72, 31.52], [-12.17, -0.27, 42.9], [-10.42, -0.45, 40.65], [-11.12, 1.11, 39.48], [-12.21, -0.24, 38.33], [-10.45, -0.42, 36.07], [-12.2, -0.24, 33.79], [-11.11, 1.12, 32.6], [-10.43, -0.49, 31.43], [-3.98, 0.31, 42.9], [-2.24, 0.14, 40.65], [-2.93, 1.7, 39.48], [-4.02, 0.34, 38.33], [-2.26, 0.16, 36.07], [-4.03, 0.32, 33.82], [-2.93, 1.68, 32.7], [-2.23, 0.14, 31.54], [-6.84, -0.86, 42.9], [-5.1, -1.03, 40.65], [-5.79, 0.53, 39.48], [-6.89, -0.82, 38.33], [-5.13, -1.01, 36.07], [-6.9, -0.83, 33.81], [-5.82, 0.52, 32.71], [-5.1, -1.0, 31.44], [-9.7, -2.02, 42.9], [-7.96, -2.2, 40.65], [-8.65, -0.64, 39.48], [-9.75, -1.99, 38.33], [-7.99, -2.17, 36.07], [-9.76, -1.98, 33.81], [-8.68, -0.63, 32.64], [-8.0, -2.22, 31.55], [-3.58, 3.23, 42.9], [-10.82, -3.37, 40.65], [-11.52, -1.8, 39.48], [-3.62, 3.26, 38.33], [-10.85, -3.34, 36.07], [-3.61, 3.26, 33.82], [-11.52, -1.82, 32.62], [-10.81, -3.39, 31.51], [-6.04, 4.98, 42.9], [-4.3, 4.81, 40.65], [-0.47, -0.05, 39.48], [-6.09, 5.01, 38.33], [-4.33, 4.83, 36.07], [-6.08, 5.01, 33.8], [-0.45, -0.05, 32.63], [-4.3, 4.79, 31.49], [-4.38, -2.61, 42.9], [-7.16, 3.64, 40.65], [-3.33, -1.22, 39.48], [-4.42, -2.58, 38.33], [-7.19, 3.66, 36.07], [-4.43, -2.57, 33.8], [-3.33, -1.23, 32.64], [-7.11, 3.63, 31.51], [-7.24, -3.77, 42.9], [-10.02, 2.47, 40.65], [-6.19, -2.39, 39.48], [-7.28, -3.74, 38.33], [-5.52, -3.92, 36.07], [-7.27, -3.74, 33.8], [-6.18, -2.36, 32.63], [-5.48, -3.88, 31.45], [-1.12, 1.48, 42.9], [-8.36, -5.12, 40.65], [-9.05, -3.56, 39.48], [-1.16, 1.51, 38.33], [-8.39, -5.09, 36.07], [-1.15, 1.5, 33.82], [-9.05, -3.55, 32.67], [-8.32, -5.1, 31.49]], "relaxed_positions_A": [[-4.69, 3.98, 7.6], [-2.41, 0.84, 7.5], [-0.51, -0.23, 8.39], [-2.7, 3.0, 8.27], [-3.35, 0.12, 9.6], [-10.21, -2.31, 9.7], [-5.67, 0.87, 9.74], [-7.95, -3.13, 9.67], [-9.09, -6.27, 11.64], [-2.28, 3.2, 11.67], [-4.57, 4.08, 11.67], [-2.38, 0.82, 11.68], [-10.27, -2.38, 13.67], [-5.66, 0.86, 13.67], [-3.39, 0.0, 13.68], [-8.0, -3.07, 13.7], [-0.09, 0.03, 15.59], [-4.59, 4.08, 15.61], [-2.32, 0.86, 15.63], [-2.35, 3.24, 15.65], [-3.51, 0.14, 17.54], [-7.88, -3.21, 17.56], [-10.15, -2.35, 17.57], [-5.77, 0.83, 17.57], [-4.66, 4.04, 19.56], [-2.28, 0.86, 19.56], [-0.01, 0.0, 19.57], [-2.39, 3.35, 19.59], [-3.46, 0.03, 21.48], [-10.19, -2.35, 21.5], [-5.7, 0.86, 21.52], [-7.96, -3.18, 21.54], [-0.13, 0.14, 23.43], [-2.28, 3.21, 23.45], [-4.55, 4.07, 23.46], [-2.4, 0.83, 23.46], [-10.28, -2.43, 25.51], [-5.71, 0.85, 25.5], [-3.44, 0.12, 25.48], [-8.01, -3.08, 25.45], [-4.63, 6.35, 27.32], [-4.47, 3.97, 27.29], [-2.32, 0.72, 27.51], [-11.05, -3.32, 27.65], [-2.98, 1.68, 29.59], [-7.38, -3.51, 29.32], [-9.56, -2.29, 29.53], [-6.11, 0.57, 29.56], [-6.92, -2.44, 7.6], [-9.17, 0.84, 7.5], [-7.26, -0.23, 8.39], [-4.93, -3.42, 8.27], [-10.11, 0.12, 9.6], [-3.46, -2.31, 9.7], [-7.9, -5.55, 9.74], [-5.72, 3.29, 9.67], [-6.86, 0.15, 11.64], [-4.51, -3.22, 11.67], [-6.8, -2.35, 11.67], [-9.14, 0.82, 11.68], [-3.51, -2.38, 13.67], [-7.89, -5.56, 13.67], [-10.15, 0.0, 13.68], [-5.77, 3.35, 13.7], [-6.84, 0.03, 15.59], [-6.81, -2.35, 15.61], [-9.08, 0.86, 15.63], [-4.58, -3.18, 15.65], [-10.26, 0.14, 17.54], [-5.65, 3.21, 17.56], [-3.4, -2.35, 17.57], [-8.0, -5.6, 17.57], [-6.89, -2.38, 19.56], [-9.04, 0.86, 19.56], [-6.77, 0.0, 19.57], [-4.62, -3.07, 19.59], [-10.22, 0.03, 21.48], [-3.44, -2.35, 21.5], [-7.93, -5.56, 21.52], [-5.73, 3.24, 21.54], [-6.88, 0.14, 23.43], [-4.51, -3.21, 23.45], [-6.78, -2.35, 23.46], [-9.15, 0.83, 23.46], [-3.45, -2.27, 25.39], [-7.9, -5.58, 25.47], [-10.23, -0.07, 25.37], [-5.77, 3.33, 25.45], [-6.97, 0.02, 27.37], [-6.74, -2.36, 27.29], [-9.16, 0.9, 27.26], [-4.47, -3.16, 27.26], [-10.19, 1.14, 29.36], [-5.15, 3.25, 29.46], [-4.07, -2.48, 29.59], [-12.44, -0.22, 29.52], [-6.46, 2.08, 42.93], [-4.71, 1.9, 40.68], [-5.4, 3.46, 39.51], [-6.5, 2.11, 38.36], [-4.74, 1.93, 36.1], [-6.48, 2.09, 33.85], [-5.36, 3.42, 32.74], [-4.71, 1.86, 31.55], [-9.32, 0.91, 42.93], [-7.57, 0.74, 40.68], [-8.27, 2.3, 39.51], [-9.36, 0.94, 38.36], [-7.6, 0.76, 36.1], [-9.36, 0.92, 33.81], [-8.24, 2.29, 32.65], [-7.56, 0.72, 31.55], [-12.18, -0.26, 42.93], [-10.44, -0.43, 40.68], [-11.13, 1.13, 39.51], [-12.22, -0.23, 38.36], [-10.46, -0.41, 36.1], [-12.19, -0.25, 33.81], [-11.11, 1.11, 32.61], [-10.43, -0.49, 31.47], [-3.99, 0.33, 42.93], [-2.25, 0.15, 40.68], [-2.94, 1.71, 39.51], [-4.04, 0.36, 38.36], [-2.28, 0.18, 36.1], [-4.02, 0.32, 33.83], [-2.91, 1.66, 32.7], [-2.22, 0.13, 31.54], [-6.85, -0.84, 42.93], [-5.11, -1.02, 40.68], [-5.8, 0.55, 39.51], [-6.9, -0.81, 38.36], [-5.14, -0.99, 36.1], [-6.88, -0.84, 33.83], [-5.8, 0.52, 32.71], [-5.07, -1.01, 31.47], [-9.72, -2.01, 42.93], [-7.97, -2.18, 40.68], [-8.67, -0.62, 39.51], [-9.76, -1.98, 38.36], [-8.0, -2.16, 36.1], [-9.74, -1.99, 33.83], [-8.66, -0.65, 32.64], [-7.97, -2.23, 31.55], [-3.59, 3.25, 42.93], [-10.83, -3.35, 40.68], [-11.53, -1.79, 39.51], [-3.64, 3.28, 38.36], [-10.86, -3.33, 36.1], [-3.6, 3.25, 33.84], [-11.51, -1.83, 32.63], [-10.79, -3.4, 31.54], [-6.06, 5.0, 42.93], [-4.31, 4.82, 40.68], [-0.48, -0.04, 39.51], [-6.1, 5.03, 38.36], [-4.34, 4.85, 36.1], [-6.06, 5.01, 33.84], [-0.45, -0.07, 32.64], [-4.3, 4.76, 31.52], [-4.39, -2.59, 42.93], [-7.17, 3.65, 40.68], [-3.34, -1.21, 39.51], [-4.43, -2.56, 38.36], [-7.2, 3.68, 36.1], [-4.42, -2.58, 33.82], [-3.31, -1.24, 32.66], [-7.1, 3.64, 31.53], [-7.25, -3.76, 42.93], [-10.04, 2.49, 40.68], [-6.2, -2.37, 39.51], [-7.3, -3.73, 38.36], [-5.54, -3.91, 36.1], [-7.26, -3.75, 33.82], [-6.17, -2.37, 32.64], [-5.48, -3.9, 31.49], [-1.13, 1.49, 42.93], [-8.37, -5.1, 40.68], [-9.06, -3.54, 39.51], [-1.17, 1.53, 38.36], [-8.4, -5.08, 36.1], [-1.14, 1.49, 33.84], [-9.04, -3.56, 32.68], [-8.34, -5.11, 31.5]], "largest_force_eV_per_A": 0.032}, "notes_on_the_results": {"warnings": ["The Fermi level has reached r²SCAN's own conduction band, whose carriers hold it back, so the barriers are less sure. The edges are read just behind the relaxed atoms.", "A negative barrier's size isn't reliable, since the edges were corrected after the charge had settled, and the k-mesh misses the band's extremum. It means that there is little or no barrier, and that the other is about the gap.", "The joined cell has rearranged, moving an atom of Ge in Cu₂GeSe₃ by 1.6 Å, and another search could end elsewhere.", "The crystals have begun to react or mix, and the values include that. These atoms have lost at least half of their shortest bonds to their own crystal, and are bonded to the other: 1 Ge of Cu₂GeSe₃ (from Se to Ti) and 1 Se of Cu₂GeSe₃ (from Ge to Ti)."]}, "run_times": ["structure search with the learned potential PET-MAD and D3 (184 atoms): 367 s on 16 vCPUs (AMD EPYC).", "r²SCAN+rVV10 potentials and edges of a bulk crystal in our DFT code (12 atoms): 21 s on 16 vCPUs (AMD EPYC).", "HSE06 band edges of a bulk crystal in our DFT code (12 atoms): 28 s on 16 vCPUs (AMD EPYC).", "r²SCAN+rVV10 relaxation of a slab in our DFT code, 3 runs (88 to 184 atoms): 97 to 536 s each on 16 vCPUs (AMD EPYC).", "r²SCAN+rVV10 single point of a slab in our DFT code (184 atoms): 344 s on 60 vCPUs (AMD EPYC).", "r²SCAN+rVV10 single point of a slab in our DFT code, 2 runs (88 to 96 atoms): 70 to 278 s each on 16 vCPUs (AMD EPYC)."]}